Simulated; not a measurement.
{"film": "amorphous In–Ga oxide (In:Ga = 1:5)", "defect": "one Cl in place of an O", "series": "Cl atoms in place of O in amorphous In–Ga oxide (In:Ga = 1:5), from site to site", "method": "Plane-wave PAW DFT in our DFT code, at the one k-point (¼, ¼, ¼) and at the film's own fixed lattice. r²SCAN found the structures, with the middle of a smooth cutoff at 330 eV in the searches and then at 540 eV. HSE06, DD-PBE0 and HISS are single points at those structures, at 510 eV. DD-PBE0 has 1/ε∞ = 0.298 of exact exchange, by the film's calculated ε∞, and HISS is a double range-separated hybrid. An even number of electrons was relaxed without spin, and then tested for a lower magnetic state in r²SCAN, but not in the hybrids. \"HSE06, relaxed\" is no single point, but has each structure converged again in HSE06. At each charge DFT relaxed starting structures about the site. Where a first round of those gave a form of the wanted sort, with an even number of electrons, a learned potential proposed more. The lowest form of that sort was taken, which needn't be the lowest in the cell. Where hops were searched, it then settled, step by step, into any lower minimum that it reaches with its charge kept, either over less than 0.2 eV or, if that minimum is no hop away, by a way no higher than its lowest hop. The film wasn't annealed about it. At +1 it's the ion Cl⁻ at the chosen O's site, or within 2.5 Å of it. At −1, r²SCAN searched for a form that traps two further electrons on metals, of which one lies within 4.2 Å of that site or of the ion. Where there is none, or the level (+1/−1) lies over the conduction edge, it's a shallow donor as far as this search shows, and any such trap is at most metastable. Its starts had the ion at or beside its site, so that form and level are for an ion that has had no time to diffuse away. Parting into a neutral vacancy and a distant ion is often lower, and is estimated apart, where both were calculated. That adds the vacancy's formation energy to that of the added ion that is its cell's lowest in r²SCAN, with no interaction or barrier. Charge 0 wasn't searched, since all three traps of one electron that we tested gave it to the band in a larger cell. A hop moves the defect by over 1.5 Å, or changes which anions are bonded to each other. It keeps its charge all the way, and in r²SCAN has a barrier back of at least 0.15 eV. Ways on which the charge leaves for a band weren't aimed at, and don't count. A move of under 2.5 Å counts only if the ion both loses a metal and gains one. Changing places with an O was hardly searched. A hop may only cross the void that it's in, and leaving that can take several times as much, so the lowest doesn't show how mobile it is. Its hops were aimed at places between the film's atoms. Most leave its own site vacant, though an O may move in. Those by way of a second vacancy, which may be far lower, weren't searched. A hop's barrier is r²SCAN's highest saddle over the start, with no zero-point energy or correction for images. Where it has several, those within 0.1 eV of that one were tested too, and some lower ones, as where its prefactor is large. Its rate adds the waiting time over any of them that lengthens the wait by a quarter or more in some method. An untested one may still be the slowest. A rate is along that one way, and counts no time in any minimum but the start. A hop's end may fall further. A single hop may be undone, so these aren't the activation energies of diffusion. Climbing-image nudged elastic bands (NEBs) ran towards the likeliest neighbouring minima. A saddle was sought at each hump, and any that converged was relaxed down both sides, until saddles, or NEBs with no hump, joined the two ends, or a few rounds had run. The lowest hops found are given, with each sort of end in turn. Rates are from harmonic transition-state theory with quantum modes and no thermal expansion, times Skodje and Truhlar's tunnelling factor for a parabolic barrier. A prefactor is one saddle's rate divided by exp(−barrier/kT), so it includes the zero-point energy, which the barrier leaves out. Every method's rate has r²SCAN's prefactor, in which any other mode within 15 cm⁻¹ of zero counts as 15. The modes are the whole cell's, at the lower cutoff. Structures and charges are r²SCAN's. A way that was still unjoined after a few rounds of NEBs was dropped, unless those put it under every joined hop, in which case more were run. In, Ga and Zn count as bonded to O, F or N within 2.65, 2.35 and 2.5 Å, and to Cl within 0.35 more. Two anions are bonded within 2.1 Å, or 2.3 with Cl. A metal's count of O leaves out an added O₂. Its bond to O is broken or made if it passes that length by 0.15 Å on both sides.", "film's_making": "The film is modelled by 8 cubic, periodic and stoichiometric cells of 180 atoms, with no surface and no hydrogen of their own. A learned potential cooled each from a melt, at 10 K/ps from 1,900 to 700 K, at no pressure. r²SCAN relaxed the cells to zero pressure, though a cube keeps a shear stress of about 1 GPa, and aged them: it put a vacancy (neutral, and +2) or a proton at each O, or a hydride beside each metal atom, relaxed, undid that and relaxed again, and kept any form that was over 0.04 eV lower with no O–O or metal–metal bond. A wider search can still find lower ones. A sputtered or ALD film isn't made so, and its structure may differ.", "known_errors": "At 14 sites of seven such defects in two compositions, r²SCAN's search was repeated with about twice the starts and paths. Two, of F and Cl in an O's place, found lower starts and hadn't ended. Of the others' 14 lowest barriers, eight stayed within 0.05 eV, and six fell, by 3 to 23%, so a lower hop is often missed. Converged again in cells four times as large, in r²SCAN at the lower cutoff, 13 barriers moved by 0.06 eV (root mean square; 4% of their mean), and one of them by about 20%. Another, which moves 26 atoms, didn't converge there. At the same structures, 94 r²SCAN barriers, none of them O₂'s, differed in VASP by 0.05 eV (root mean square; 4% of their mean), and the oxide ion's by 9%. Against the RPA at the same structures, 131 barriers of F, Cl, N₂ and the oxide ion differed by 8% in r²SCAN, 4% in HSE06, 5% in DD-PBE0 and 14% in HISS (root mean squares, over their mean of 1.3 eV). These defects' prefactors weren't tested, and nor was the harmonic approximation.", "lab_check": "We know of no measured barrier or rate that is surely this defect's, so these values are unchecked.", "cell": {"atoms": "In12 Ga60 O108", "side_Å": 12.98, "film's_density_g/cm³": 5.5}, "site": "cell 2, site 98 (Ga3), an O that was chosen at random, apart from its cell's others", "charges": [{"charge": "+1", "start": {"it_is": "a chloride ion", "its_anions": [{"atom": "Cl", "its_metals_(and_how_many_O_each_has)": "Ga at 2.35 Å (5 O), Ga at 2.49 Å (4 O), Ga at 2.57 Å (4 O)", "Bader_charge_e": -0.64}]}, "search": "36 relaxations at neighbouring places, 33 NEBs and 30 saddles, some of which may be the same", "hops": [{"hop": "Cl moves to another place", "its_move_Å": 2.96, "its_metals": {"kept": "Ga", "lost": "Ga2", "gained": "Ga"}, "from_its_site_at_the_start_and_the_end_Å": [0.3, 2.6], "an_O_ends_within_1_Å_of_where_it_was": false, "saddles_on_the_way": 2, "film's_change": {"furthest_move": "Cl by 2.96 Å", "move_over_0.5_Å": "1 Cl, 4 O and 2 Ga", "bonds_broken": "4 Ga–O", "bonds_made": "1 In–O and 4 Ga–O"}, "saddle": {"its_unstable_mode_moves_most": "Cl", "its_anions": [{"atom": "Cl", "its_metals_(and_how_many_O_each_has)": "Ga at 2.16 Å (3 O), Ga at 2.63 Å (4 O)", "Bader_charge_e": -0.63}], "atoms_within_3.5_Å_of_the_moving_Cl_xyz": "Cl 0.00 0.00 0.00; Ga 1.86 1.08 0.13; O -2.41 -0.09 0.84; Ga -1.27 -1.23 1.95; O -0.92 -0.12 -2.55; Ga -1.89 1.68 1.12; Ga -0.16 -1.78 -2.21; O 1.47 1.87 1.80; O 2.96 -0.32 0.25; O 1.96 0.91 -2.24; O 0.55 -2.92 -0.93; O 0.18 -0.88 3.12; O -0.92 3.23 0.65", "imaginary_wavenumber_cm⁻¹": 61}, "end": {"it_is": "a chloride ion", "its_anions": [{"atom": "Cl", "its_metals_(and_how_many_O_each_has)": "Ga at 2.26 Å (4 O), Ga at 2.42 Å (4 O)", "Bader_charge_e": -0.62}]}, "end_over_the_start_eV": {"r²SCAN": 0.5, "HSE06": 0.39, "DD-PBE0": 0.32, "HISS": 0.18, "HSE06, relaxed": 0.39}, "barrier_eV": {"r²SCAN": 1.78, "HSE06": 1.73, "DD-PBE0": 1.69, "HISS": 1.65, "HSE06, relaxed": 1.75}, "barrier's_range_across_methods": {"eV": 0.13, "percent_of_their_mean": 8}, "zero-point_change_eV": 0.02, "rates": {"100 °C": {"prefactor_THz": 13.0, "log10_of_the_rate_per_second": {"r²SCAN": -10.9, "HSE06": -10.2, "DD-PBE0": -9.7, "HISS": -9.1, "HSE06, relaxed": -10.5}, "range_in_decades": 1.8}, "250 °C": {"prefactor_THz": 16.0, "log10_of_the_rate_per_second": {"r²SCAN": -3.9, "HSE06": -3.4, "DD-PBE0": -3.1, "HISS": -2.6, "HSE06, relaxed": -3.6}, "range_in_decades": 1.3}, "400 °C": {"prefactor_THz": 18.0, "log10_of_the_rate_per_second": {"r²SCAN": -0.1, "HSE06": 0.3, "DD-PBE0": 0.6, "HISS": 0.9, "HSE06, relaxed": 0.2}, "range_in_decades": 1.0}}}], "barriers_of_the_other_hops_that_were_found,_in_r²SCAN_at_the_lower_cutoff_eV": [1.84, 1.95, 2.25, 2.97, 3.6], "notes": ["While its hops were searched, it settled 0.24 eV under the first search's lowest form, in r²SCAN, and they start from there.", "r²SCAN's search also met a minimum 0.27 eV under the start, with the defect 3.5 Å away and 11 of the atoms moved by over 0.5 Å."]}], "note_on_the_runs": "A run of rough relaxations has up to four, with the time of all and the steps of the longest.", "run_times": ["rough r²SCAN relaxations of a search, in our DFT code, 10 runs (180 atoms): 337 to 2,927 s each on 4 vCPUs (AMD EPYC, Intel Xeon).", "rough r²SCAN bands, with their saddles and descents, in our DFT code, 33 runs (180 atoms): 292 to 3,446 s each on 4 vCPUs (AMD EPYC, AMD EPYC 9755, Intel Xeon).", "r²SCAN saddle search and single point, in our DFT code (180 atoms): 677 s on 8 vCPUs (Intel Xeon).", "single points in HSE06, DD-PBE0, HISS, with the search for lower states, in our DFT code, 2 runs (180 atoms): 44 to 50 s each on one H100.", "HSE06 saddle search and single point, in our DFT code (180 atoms): 35 s on one H100.", "r²SCAN relaxation and single point, in our DFT code (180 atoms): 506 s on 8 vCPUs (Intel Xeon).", "HSE06 relaxation and single point, in our DFT code (180 atoms): 34 s on one H100.", "the whole cell's rough r²SCAN force constants, by finite differences, in our DFT code, 2 runs (180 atoms): 198 to 248 s each on one H100."]}